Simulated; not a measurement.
{"film": "amorphous In–Ga oxide (In:Ga = 1:2)", "defect": "one H in an oxygen vacancy", "series": "Single H atoms in oxygen vacancies in amorphous In–Ga oxide (In:Ga = 1:2), from site to site", "method": "Plane-wave PAW DFT in our DFT code, at the one k-point (¼, ¼, ¼) and at the film's own fixed lattice. r²SCAN found the structures, with the middle of a smooth cutoff at 330 eV in the searches and then at 540 eV. HSE06, DD-PBE0 and HISS are single points at those structures, at 510 eV. DD-PBE0 has 1/ε∞ = 0.284 of exact exchange, by the film's calculated ε∞, and HISS is a double range-separated hybrid. An even number of electrons was relaxed without spin, and then tested for a lower magnetic state in r²SCAN, but in the hybrids only at saddles with a narrow gap. \"HSE06, relaxed\" is no single point, but has each structure converged again in HSE06. At each charge DFT relaxed starting structures about the site, and for a full shell that stayed there a learned potential proposed more. The lowest form at the site was taken, which needn't be the lowest in the cell. Where hops were searched, it then settled, step by step, into any lower minimum that it reaches with its electrons kept, either over less than 0.2 eV or, if that minimum is no hop away, by a way no higher than its lowest hop. Values are for the settled form unless they say otherwise. Only forms with the H on metal were searched, and a hydroxyl beside trapped electrons may lie lower. Further electrons count as the defect's if a metal within 4.2 Å of the H has a good share of them, so their trap may be a new bond beside it. Some starts at −1 moved metals or an O by 1 to 3 Å to make room for one, and how fast such a form arises is unknown. The learned potential followed up only the first round of those starts, and only where that gave a new or lower form. A hop moves an O or H by over 1.5 Å to another site, or changes what an H is bonded to. It keeps any trapped electrons at every minimum and saddle on its way, and in r²SCAN has a barrier back of at least 0.15 eV. Its barrier is r²SCAN's highest saddle over the start, with no zero-point energy or correction for images. Where it has several, those within 0.1 eV of that one were tested too, and some lower ones, as where its prefactor is large. Its rate adds the waiting time over any of them that lengthens the wait by a quarter or more in some method. An untested one may still be the slowest. A rate is along that one way, and counts no time in any minimum but the start. A hop's end may fall further. A single hop may be undone, so these aren't the activation energies of diffusion. Climbing-image nudged elastic bands (NEBs) ran towards the likeliest neighbouring minima. A saddle was sought at each hump, and any that converged was relaxed down both sides, until saddles, or NEBs with no hump, joined the two ends, or a few rounds had run. The lowest hops found are given, with each sort of end in turn. Rates are from harmonic transition-state theory with quantum modes and no thermal expansion, times Skodje and Truhlar's tunnelling factor for a parabolic barrier. A prefactor is one saddle's rate divided by exp(−barrier/kT), so it includes the zero-point energy, which the barrier leaves out. Every method's rate has r²SCAN's prefactor, in which any other mode within 15 cm⁻¹ of zero counts as 15. The modes are the whole cell's, at the lower cutoff. Structures and charges are r²SCAN's. In, Ga and Zn count as bonded to O within 2.65, 2.35 and 2.5 Å, and to H within 2.45, 2.2 and 2.25. A bond to O is broken or made if it passes that by 0.15 Å on both sides. Coordinates are in Å from the O, the vacant site, the H or the middle of two H.", "film's_making": "The film is modelled by 8 cubic, periodic and stoichiometric cells of 180 atoms, with no surface and no hydrogen of their own. A learned potential cooled each from a melt, at 10 K/ps from 1,900 to 700 K, at no pressure. r²SCAN relaxed the cells to zero pressure, though a cube keeps a shear stress of about 1 GPa, and aged them: it put a vacancy (neutral, and +2) or a proton at each O, or a hydride beside each metal atom, relaxed, undid that and relaxed again, and kept any form that was over 0.04 eV lower with no O–O or metal–metal bond. A wider search can still find lower ones. A sputtered or ALD film isn't made so, and its structure may differ.", "known_errors": "At 34 sites r²SCAN's search was repeated with twice the effort and another seed. Of their 50 lowest barriers, 37 stayed within 0.05 eV. The rest moved by a median of 24%, and three several-fold, mostly as the defect began in another form. At the full cutoff and with opposite finite differences, 12 hops' r²SCAN prefactors moved by 0.08 of a decade (root mean square; 20%), but the harmonic approximation itself wasn't tested. Converged again in cells eight times as large, in r²SCAN at the lower cutoff, 61 barriers moved by 0.10 eV (root mean square; 12% of their mean), and most where the defect rearranges the film widely. Nine more had saddles whose filled level lay over r²SCAN's conduction edge or within 0.3 eV of it, and at least four of those ionised. Even with their electrons kept at the defect, the nine fell by 25% on average (17% in HSE06 at those structures), and two by over 75%. At the same structures, 31 r²SCAN barriers differed in VASP by 0.05 eV (root mean square; 6%). Against the RPA at the same structures, 36 barriers of defects with H were on average 12% lower in r²SCAN, and 7 to 8% in HSE06 and DD-PBE0, while HISS's scattered by 12%. For 24 of bare vacancies, the root mean square difference was 5% in HSE06 and DD-PBE0, 10% in r²SCAN and 14% in HISS.", "lab_check": "We found no measured barrier or rate that is known to be this defect's, so these values are unchecked. Models of films' anneals and transistors' drift that were built on like calculations have missed their tests against measurements.", "cell": {"atoms": "In24 Ga48 O108", "side_Å": 13.07, "film's_density_g/cm³": 5.82}, "site": "cell 6, site 160 (InGa3), an O that was chosen at random, apart from its cell's others", "charges": [{"charge": "+1", "start": {"vacant_O_site_in_the_perfect_film": {"its_metals_(and_how_many_O_each_has)": "Ga at 1.90 Å (4 O), Ga at 1.90 Å (4 O), Ga at 1.97 Å (5 O), In at 2.54 Å (6 O)", "Bader_charge_e": -1.32, "electron's_potential_energy_over_the_mean_at_O_eV": -0.65}, "hydrogen_is": "H on metal", "hydrogen": [{"nearest_O_Å": 2.537, "its_metals": "Ga at 1.70 Å (3 O), Ga at 1.79 Å (4 O)", "Bader_charge_e": -0.5}]}, "search": "36 relaxations at neighbouring places, 24 NEBs and 29 saddles", "hops": [{"hop": "from H on metal to a hydroxyl", "saddles_on_the_way": 1, "H_moves_Å": [2.51], "film's_change": {"furthest_move": "Ga by 0.36 Å"}, "saddle": {"its_unstable_mode_moves_most": "H", "hydrogen": [{"nearest_O_Å": 1.389, "next_O_Å": 2.43, "between_those_O_Å": 3.11, "nearest_O's_metals": "Ga at 1.90 Å (4 O), In at 2.18 Å (5 O), In at 2.27 Å (6 O)", "its_metals": "Ga at 1.78 Å (3 O), In at 2.39 Å (5 O)", "Bader_charge_e": 0.03}], "atoms_within_3.5_Å_of_the_moving_H_xyz": "H 0.00 0.00 0.00; O 0.17 -1.38 0.02; Ga -0.67 1.45 0.80; In -0.70 -1.17 -1.97; O 0.18 0.71 2.32; Ga 2.27 1.24 -0.53; O -2.44 1.06 1.06; Ga -1.13 -2.60 0.67; O 2.90 -0.33 0.16; In 2.12 -2.03 0.99; O 1.66 1.42 -2.22; O -1.02 0.65 -2.89; Ga -0.18 2.36 -2.16; O -2.23 -2.19 -0.84; O 2.00 2.40 0.84; O 1.19 -1.28 -2.77; Ga -0.43 -0.70 3.32; O -1.46 -2.02 2.41", "imaginary_wavenumber_cm⁻¹": 1293}, "end": {"hydrogen_is": "a hydroxyl", "hydrogen": [{"nearest_O_Å": 1.002, "next_O_Å": 1.71, "between_those_O_Å": 2.7, "nearest_O's_metals": "Ga at 1.92 Å (4 O), In at 2.28 Å (5 O), In at 2.34 Å (6 O)", "Bader_charge_e": 0.61}], "trapped_electrons": {"of_the_highest_filled_level": "Ga with 3 O has 21% (and gains 0.67 e), Ga with 4 O has 18% (and gains 0.52 e)", "closest_of_those_metals": "Ga–Ga at 2.61 Å, against 3.15 in the perfect film"}}, "end_over_the_start_eV": {"r²SCAN": 0.19, "HSE06": 0.14, "DD-PBE0": 0.18, "HISS": 0.33, "HSE06, relaxed": 0.14}, "barrier_eV": {"r²SCAN": 1.5, "HSE06": 1.58, "DD-PBE0": 1.64, "HISS": 1.85, "HSE06, relaxed": 1.58}, "barrier's_range_across_methods": {"eV": 0.35, "percent_of_their_mean": 21}, "zero-point_change_eV": -0.11, "rates": {"100 °C": {"prefactor_THz": 12000.0, "log10_of_the_rate_per_second": {"r²SCAN": -4.3, "HSE06": -5.3, "DD-PBE0": -6.1, "HISS": -9.0, "HSE06, relaxed": -5.2}, "range_in_decades": 4.7, "H's_rate_over_D's": 4.3}, "250 °C": {"prefactor_THz": 3200.0, "log10_of_the_rate_per_second": {"r²SCAN": 1.0, "HSE06": 0.3, "DD-PBE0": -0.3, "HISS": -2.4, "HSE06, relaxed": 0.3}, "range_in_decades": 3.4, "H's_rate_over_D's": 2.3}, "400 °C": {"prefactor_THz": 2000.0, "log10_of_the_rate_per_second": {"r²SCAN": 4.0, "HSE06": 3.5, "DD-PBE0": 3.0, "HISS": 1.4, "HSE06, relaxed": 3.5}, "range_in_decades": 2.6, "H's_rate_over_D's": 1.9}}, "notes": ["Its prefactor is unusually large, as the modes are much softer at the saddle. The harmonic rate may be too high."]}, {"hop": "from H on metal to a hydroxyl", "saddles_on_the_way": 1, "H_moves_Å": [1.53], "film's_change": {"furthest_move": "O by 0.61 Å", "move_over_0.5_Å": "1 O", "bonds_broken": "1 Ga–O"}, "saddle": {"its_unstable_mode_moves_most": "H", "hydrogen": [{"nearest_O_Å": 1.292, "next_O_Å": 2.48, "between_those_O_Å": 2.54, "nearest_O's_metals": "In at 2.08 Å (6 O), In at 2.12 Å (6 O), Ga at 2.21 Å (5 O)", "Bader_charge_e": 0.07}], "atoms_within_3.5_Å_of_the_moving_H_xyz": "H 0.00 0.00 0.00; O -0.34 -0.42 -1.17; Ga 0.05 0.58 1.77; Ga 0.56 1.60 -1.00; O -1.32 1.90 -0.87; In 0.12 -2.40 -0.79; O -1.71 0.14 2.09; O 2.38 0.63 -1.14; In -2.31 0.16 -1.72; O 0.86 -2.52 1.17; Ga 3.03 0.28 0.53; O 1.97 -2.10 -1.67; O 0.17 2.44 2.30; O 0.92 -0.28 3.23; O 1.35 3.15 -0.18", "imaginary_wavenumber_cm⁻¹": 1272}, "end": {"hydrogen_is": "a hydroxyl", "hydrogen": [{"nearest_O_Å": 0.984, "next_O_Å": 2.35, "between_those_O_Å": 2.69, "nearest_O's_metals": "In at 2.08 Å (6 O), In at 2.11 Å (6 O)", "Bader_charge_e": 0.51}], "trapped_electrons": {"of_the_highest_filled_level": "Ga with 3 O has 17% (and gains 0.58 e), Ga with 3 O has 17% (and gains 0.58 e)", "closest_of_those_metals": "Ga–Ga at 2.71 Å, against 3.15 in the perfect film"}}, "end_over_the_start_eV": {"r²SCAN": 1.05, "HSE06": 0.92, "DD-PBE0": 0.93, "HISS": 1.0, "HSE06, relaxed": 0.92}, "barrier_eV": {"r²SCAN": 1.55, "HSE06": 1.51, "DD-PBE0": 1.53, "HISS": 1.63, "HSE06, relaxed": 1.51}, "barrier's_range_across_methods": {"eV": 0.12, "percent_of_their_mean": 8}, "zero-point_change_eV": -0.06, "rates": {"100 °C": {"prefactor_THz": 660.0, "log10_of_the_rate_per_second": {"r²SCAN": -6.1, "HSE06": -5.6, "DD-PBE0": -5.9, "HISS": -7.2, "HSE06, relaxed": -5.6}, "range_in_decades": 1.6, "H's_rate_over_D's": 3.9}, "250 °C": {"prefactor_THz": 250.0, "log10_of_the_rate_per_second": {"r²SCAN": -0.5, "HSE06": -0.1, "DD-PBE0": -0.4, "HISS": -1.3, "HSE06, relaxed": -0.2}, "range_in_decades": 1.2, "H's_rate_over_D's": 2.2}, "400 °C": {"prefactor_THz": 180.0, "log10_of_the_rate_per_second": {"r²SCAN": 2.6, "HSE06": 3.0, "DD-PBE0": 2.8, "HISS": 2.1, "HSE06, relaxed": 2.9}, "range_in_decades": 0.9, "H's_rate_over_D's": 1.8}}}, {"hop": "from H on metal to a hydroxyl", "saddles_on_the_way": 1, "H_moves_Å": [2.68], "film's_change": {"furthest_move": "Ga by 0.49 Å", "bonds_made": "1 Ga–O"}, "saddle": {"its_unstable_mode_moves_most": "H", "hydrogen": [{"nearest_O_Å": 1.344, "next_O_Å": 2.5, "between_those_O_Å": 3.37, "nearest_O's_metals": "Ga at 1.87 Å (4 O), In at 2.18 Å (6 O), Ga at 2.18 Å (5 O)", "its_metals": "Ga at 1.83 Å (5 O), Ga at 1.84 Å (3 O)", "Bader_charge_e": 0.01}], "atoms_within_3.5_Å_of_the_moving_H_xyz": "H 0.00 0.00 0.00; O -0.76 0.55 -0.96; Ga 1.35 0.05 -1.24; Ga 0.61 -0.61 1.62; O -1.10 -1.17 1.92; O 0.75 1.22 2.15; O 0.36 -1.59 -2.03; O 2.00 1.75 -0.40; In -1.72 -1.10 -2.00; Ga -1.49 2.11 -1.71; Ga -2.76 -1.20 1.13; Ga 2.38 1.75 1.41; O 1.59 0.60 -3.01; O 3.11 -0.86 -1.33", "imaginary_wavenumber_cm⁻¹": 1352}, "end": {"hydrogen_is": "a hydroxyl", "hydrogen": [{"nearest_O_Å": 0.97, "next_O_Å": 2.44, "between_those_O_Å": 3.17, "nearest_O's_metals": "Ga at 1.90 Å (4 O), In at 2.29 Å (6 O), Ga at 2.31 Å (5 O)", "Bader_charge_e": 0.59}], "trapped_electrons": {"of_the_highest_filled_level": "Ga with 3 O has 21% (and gains 0.64 e), Ga with 5 O has 17% (and gains 0.52 e)", "closest_of_those_metals": "Ga–Ga at 2.69 Å, against 3.15 in the perfect film"}}, "end_over_the_start_eV": {"r²SCAN": 0.41, "HSE06": 0.36, "DD-PBE0": 0.39, "HISS": 0.52, "HSE06, relaxed": 0.36}, "barrier_eV": {"r²SCAN": 1.75, "HSE06": 1.8, "DD-PBE0": 1.86, "HISS": 2.05, "HSE06, relaxed": 1.8}, "barrier's_range_across_methods": {"eV": 0.3, "percent_of_their_mean": 16}, "zero-point_change_eV": -0.1, "rates": {"100 °C": {"prefactor_THz": 3300.0, "log10_of_the_rate_per_second": {"r²SCAN": -8.2, "HSE06": -8.8, "DD-PBE0": -9.6, "HISS": -12.2, "HSE06, relaxed": -8.8}, "range_in_decades": 4.0, "H's_rate_over_D's": 4.8}, "250 °C": {"prefactor_THz": 820.0, "log10_of_the_rate_per_second": {"r²SCAN": -2.0, "HSE06": -2.4, "DD-PBE0": -3.0, "HISS": -4.8, "HSE06, relaxed": -2.4}, "range_in_decades": 2.9, "H's_rate_over_D's": 2.3}, "400 °C": {"prefactor_THz": 510.0, "log10_of_the_rate_per_second": {"r²SCAN": 1.6, "HSE06": 1.2, "DD-PBE0": 0.8, "HISS": -0.6, "HSE06, relaxed": 1.2}, "range_in_decades": 2.2, "H's_rate_over_D's": 1.9}}}]}], "note_on_the_runs": "A run of rough relaxations has up to four, with the time of all and the steps of the longest.", "run_times": ["rough r²SCAN relaxations of a search, in our DFT code, 9 runs (180 atoms): 467 to 931 s each on 4 vCPUs (AMD EPYC, Intel Xeon).", "rough r²SCAN bands, with their saddles and descents, in our DFT code, 17 runs (180 atoms): 117 to 5,513 s each on 8 vCPUs (AMD EPYC, Intel Xeon).", "rough r²SCAN bands, with their saddles and descents, in our DFT code, 7 runs (180 atoms): 852 to 2,229 s each on 4 vCPUs (AMD EPYC).", "r²SCAN saddle search and single point, in our DFT code, 3 runs (180 atoms): 199 to 719 s each on 8 vCPUs (AMD EPYC, Intel Xeon).", "single points in HSE06, DD-PBE0, HISS, with the search for lower states, in our DFT code, 6 runs (180 atoms): 42 to 79 s each on one H100.", "HSE06 saddle search and single point, in our DFT code, 3 runs (180 atoms): 36 to 47 s each on one H100.", "r²SCAN relaxation and single point, in our DFT code, 3 runs (180 atoms): 208 to 624 s each on 8 vCPUs (AMD EPYC, Intel Xeon).", "HSE06 relaxation and single point, in our DFT code, 3 runs (180 atoms): 26 to 30 s each on one H100.", "the whole cell's rough r²SCAN force constants, by finite differences, in our DFT code, 4 runs (180 atoms): 211 to 225 s each on one H100."]}